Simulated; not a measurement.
{"material": "Cmc2₁ Sr₂Nb₂O₇(010) on Fd-3m Ge(110)", "family": "junctions of semiconductors and insulators", "design": {"substrate": "Ge", "film": "Sr2Nb2O7", "fit": 1}, "method": "One abrupt interface between two stoichiometric slabs in vacuum, at 0 K, with the film strained to the substrate. Indices are on the axes of each space group's standard setting. Each crystal was relaxed beforehand in r²SCAN+rVV10 in VASP. The learned potential PET-MAD ranked its faces and endings, and with D3 chose the arrangement, and but for magnetic metals and some other magnets set the film's thinning and inner displacements and each slab's far face, which DFT holds as they are. r²SCAN+rVV10 in our DFT code (PAW, 480 eV, dipole correction) relaxed up to 6 Å on each side of the interface, and the same atoms of each slab alone, for up to three pairs of endings. The values are those of the pair with the highest work of separation less the cost of its two cuts, which is the potential's less what the bare slabs gain in DFT. Band edges are those of the unstrained bulk crystals in HSE06, plus any spin–orbit shift from r²SCAN in VASP, lined up by the atoms' potentials in each slab's middle, and followed to the interface along any field there.", "check_against_measurements": {"summary": "The valence offsets were compared with published measurements on 103 pairs, whatever face was measured, and the conduction offsets on 40, many of them derived from measured gaps. They were 0.91 and 0.93 eV off (root mean square). Half of the valence offsets were within 0.38 eV, but 19 missed by over 1 eV, and the worst by 3.9 eV. Sorted afterwards, those with a face that is said to be made neutral by a partly filled plane, or with a warning of a field, did no better than predicting no change, and those with a gap of over 6 eV were about 1.2 eV off. The work and the dipole are unchecked. About a fifth of the library was added after this comparison: most of its magnets, ordered alloys and semimetals, every crystal of over 24 atoms, and those with Pr, Nd or a noble gas.", "properties": {"valence offset": {"bar": "missed, with a mean error in a change of 0.92 eV, against a bar of 0.35 and 1.76 for predicting no change", "least_change_taken_as_resolved": "0.95 eV"}, "conduction offset": {"bar": "missed, with a mean error in a change of 0.70 eV, against a bar of 0.35 and 1.42 for predicting no change", "least_change_taken_as_resolved": "0.95 eV"}}}, "known_limit": "Our DFT code often warns that a k-mesh, which is shifted off Γ, lacks the crystal's symmetry. For 107 bulk crystals with that warning, the HSE06 gaps were within 0.1 eV of VASP's. Its effect on the slabs is untested.", "warnings": ["Nothing tests how far the two crystals would react in time, or whether this interface could be grown. Other faces, endings or oxygen contents can give very different values."], "caution": "Some of these results are doubtful; see the notes after them.", "substrate": {"formula": "Ge", "space_group": "Fd-3m", "lattice_lengths_A": [5.658, 5.658, 5.658], "face": "(110)", "cells_in_the_ending": 1, "outer_planes_before_relaxing": "Ge₂, Ge₂ at 2.0 Å", "hse06_gap_eV": 0.67, "r2scan_rvv10_gap_without_spin_orbit_coupling_eV": 0.44, "spin_orbit_coupling_included": true, "bare_ionisation_energy_eV": 4.73, "bare_electron_affinity_eV": 4.06}, "film": {"formula": "Sr2Nb2O7", "space_group": "Cmc2_1", "lattice_lengths_A": [3.961, 26.652, 5.713], "face": "(010)", "cells_in_the_ending": 1, "outer_planes_before_relaxing": "SrO, O at 0.4 Å, Nb at 1.4 Å, O at 1.7 Å", "on_the_relaxed_bare_face": "each element's outermost atom lies at a depth of 0.0 Å for O, 0.7 Å for Sr and 1.3 Å for Nb", "note": "The lattice lengths are the unstrained crystal's, and the bare levels the strained film's.", "hse06_gap_eV": 4.05, "r2scan_rvv10_gap_without_spin_orbit_coupling_eV": 3.18, "spin_orbit_coupling_included": true, "bare_ionisation_energy_eV": 7.66, "bare_electron_affinity_eV": 3.61}, "fit": "1 cell of Sr₂Nb₂O₇(010) on 1 of Ge(110), with [100] along [1-10], in 22.6 Å² and 68 atoms; the film is strained by +1.0% and −1.0% in the plane and +0.1% along its normal", "values": {"valence_offset_eV": -3.97, "conduction_offset_eV": -0.59, "work_of_separation_J_per_m2": 0.77, "shortest_distance_across_A": 1.99, "interface_dipole_eV": -1.04, "alignment": "staggered (type II), with the lower conduction edge in Sr₂Nb₂O₇ and the higher valence edge in Ge"}, "standard_errors": {"valence_offset_eV": 0.2, "conduction_offset_eV": 0.2, "interface_dipole_eV": 0.2}, "definitions": {"valence_offset_eV": "The film's valence edge less the substrate's.", "conduction_offset_eV": "The film's conduction edge less the substrate's.", "work_of_separation_J_per_m2": "The energy to part the interface into two relaxed slabs, with the film still strained.", "shortest_distance_across_A": "The shortest distance between an atom of the substrate and one of the film.", "interface_dipole_eV": "How far joining raises the film's levels against the substrate's, from where a common vacuum level puts them.", "standard_errors": "Rough allowances for tied endings, a field in a slab, charge in r²SCAN's bands or a semimetal's gap on the k-mesh. They aren't statistical, and leave out the method's own error."}, "search": ["the learned potential PET-MAD, with D3's dispersion, relaxed 32 placings, and has a work of separation of 0.85 J/m² for this one", "Ge ends, before relaxing and in one cell of its face, in Ge₂, Ge₂ at 2.0 Å", "Sr₂Nb₂O₇ ends, before relaxing and in one cell of its face, in SrO, O at 0.4 Å, Nb at 1.4 Å, O at 1.7 Å", "the far face of Ge, away from the interface, is capped with hydrogen, which the count of atoms includes"], "other_endings": [], "bonding": "shortest distance across 1.99 Å (O–Ge, the film's atom first); contacts within 1.17 times their covalent radii and 0.7 Å of both atoms' shortest: O–Ge 4.4 per nm² at 1.99 Å, Sr–Ge 4.4 per nm² at 3.16 Å", "structure": {"cell_A": [[4.001, 0.0, 0.0], [0.0, 5.658, 0.0], [0.0, 0.0, 61.44]], "symbols": "Ge Ge Ge Ge Ge Ge Ge Ge Ge Ge Ge Ge Ge Ge Ge Ge Ge Ge Ge Ge Ge Ge H H O Sr O Nb O O O Nb Sr O O O O Sr Nb O O O Nb O Sr O O Sr O Nb O O O Nb Sr O O O O Sr Nb O O O Nb O Sr O", "substrate_atoms": 24, "positions_from_the_learned_potential_A": [[2.0, 4.23, 8.04], [0.0, 2.85, 8.04], [0.0, 1.42, 10.01], [2.0, 0.0, 10.01], [2.0, 4.25, 12.01], [0.0, 2.83, 12.01], [0.0, 1.41, 14.01], [2.0, 5.66, 14.01], [2.0, 4.24, 16.01], [0.0, 2.83, 16.01], [0.0, 1.41, 18.01], [2.0, 0.0, 18.01], [2.0, 4.24, 20.01], [0.0, 2.83, 20.01], [0.0, 1.41, 22.01], [2.0, 5.66, 22.01], [2.0, 4.23, 23.99], [4.0, 2.8, 24.05], [3.99, 1.37, 26.06], [1.99, 5.6, 26.0], [2.0, 4.43, 28.13], [4.0, 3.01, 27.96], [2.0, 5.14, 6.79], [0.01, 1.94, 6.8], [2.0, 5.11, 54.65], [0.0, 3.76, 53.97], [2.0, 2.3, 54.26], [2.0, 0.74, 53.37], [4.0, 0.55, 53.01], [2.0, 4.43, 51.97], [2.0, 1.58, 51.41], [2.01, 3.31, 50.51], [0.0, 0.47, 50.37], [4.0, 3.2, 50.29], [2.0, 4.77, 49.19], [2.0, 1.93, 48.75], [4.0, 0.37, 47.65], [4.0, 3.32, 47.57], [2.0, 0.51, 47.41], [2.0, 4.41, 46.51], [1.99, 1.63, 45.97], [4.0, 3.31, 44.92], [2.0, 3.51, 44.63], [2.0, 5.02, 43.62], [4.0, 0.89, 43.46], [2.0, 2.31, 43.21], [4.0, 5.14, 41.38], [2.0, 3.73, 41.13], [4.0, 2.19, 40.96], [4.0, 0.69, 39.95], [2.0, 0.48, 39.67], [4.0, 4.45, 38.63], [4.0, 1.58, 38.08], [4.0, 3.34, 37.18], [2.0, 0.49, 37.01], [2.0, 3.2, 36.94], [4.0, 4.77, 35.85], [4.0, 1.93, 35.41], [2.0, 0.37, 34.27], [1.99, 3.28, 34.3], [3.99, 0.47, 34.11], [4.0, 4.34, 33.23], [4.0, 1.56, 32.59], [2.0, 3.27, 31.61], [0.0, 3.51, 31.38], [4.0, 5.1, 30.59], [2.0, 0.89, 30.57], [4.0, 2.32, 29.79]], "relaxed_positions_A": [[2.0, 4.23, 8.04], [0.0, 2.85, 8.04], [0.0, 1.42, 10.01], [2.0, 0.0, 10.01], [2.0, 4.25, 12.01], [0.0, 2.83, 12.01], [0.0, 1.41, 14.01], [2.0, 5.66, 14.01], [2.0, 4.24, 16.01], [0.0, 2.83, 16.01], [0.0, 1.41, 18.01], [2.0, 0.0, 18.01], [2.0, 4.24, 20.01], [0.0, 2.83, 20.01], [0.0, 1.41, 22.01], [2.0, 5.66, 22.01], [2.0, 4.24, 23.99], [4.0, 2.82, 24.05], [4.0, 1.39, 26.06], [2.0, 5.63, 25.99], [2.0, 4.46, 28.1], [4.0, 3.05, 27.92], [2.0, 5.14, 6.79], [0.01, 1.94, 6.8], [2.0, 5.08, 54.67], [0.0, 3.73, 53.99], [2.0, 2.27, 54.29], [2.0, 0.71, 53.39], [4.0, 0.52, 53.03], [2.0, 4.4, 52.0], [2.0, 1.55, 51.43], [2.01, 3.28, 50.53], [0.0, 0.44, 50.39], [4.0, 3.17, 50.31], [2.0, 4.73, 49.21], [2.0, 1.9, 48.77], [4.0, 0.34, 47.67], [4.0, 3.28, 47.6], [2.0, 0.48, 47.43], [2.0, 4.38, 46.53], [1.99, 1.6, 45.99], [4.0, 3.28, 44.94], [2.0, 3.48, 44.66], [2.0, 4.98, 43.65], [4.0, 0.86, 43.48], [2.0, 2.28, 43.24], [4.0, 5.11, 41.4], [2.0, 3.7, 41.16], [4.0, 2.16, 40.99], [4.0, 0.65, 39.98], [2.0, 0.45, 39.69], [4.0, 4.42, 38.65], [4.0, 1.55, 38.1], [3.99, 3.31, 37.2], [2.0, 0.46, 37.03], [2.0, 3.17, 36.96], [4.0, 4.73, 35.87], [4.0, 1.9, 35.43], [2.0, 0.35, 34.32], [2.0, 3.25, 34.3], [4.0, 0.44, 34.11], [4.0, 4.32, 33.24], [4.0, 1.53, 32.61], [2.0, 3.24, 31.63], [-0.0, 3.49, 31.38], [4.0, 5.09, 30.62], [2.0, 0.86, 30.49], [4.0, 2.34, 29.78]], "largest_force_eV_per_A": 0.038}, "notes_on_the_results": {"warnings": ["In r²SCAN's narrower gaps the two crystals' bands overlap, so charge that passes between them may make the offsets too small."]}, "run_times": ["structure search with the learned potential PET-MAD and D3 (68 atoms): 169 s on 16 vCPUs (AMD EPYC).", "r²SCAN+rVV10 potentials and edges of a bulk crystal in our DFT code, 2 runs (2 to 22 atoms): 3 to 8 s each on 16 vCPUs (AMD EPYC).", "HSE06 band edges of a bulk crystal in our DFT code (2 atoms): 4 s on 16 vCPUs (AMD EPYC).", "HSE06 band edges of a bulk crystal in our DFT code (22 atoms): 18 s on 60 vCPUs (AMD EPYC).", "r²SCAN+rVV10 relaxation of a slab in our DFT code, 3 runs (24 to 68 atoms): 30 to 118 s each on 16 vCPUs (AMD EPYC).", "r²SCAN+rVV10 single point of a slab in our DFT code, 3 runs (24 to 68 atoms): 21 to 103 s each on 16 vCPUs (AMD EPYC, Intel Xeon)."]}